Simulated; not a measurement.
{"material": "Pnma Co₂Si(001) on R-3c Fe₂O₃(01-12)", "family": "metals on semiconductors and insulators", "design": {"substrate": "Fe2O3", "film": "Co2Si", "fit": 1}, "method": "Our DFT code. r²SCAN+rVV10 with PAW at 480 eV and a dipole correction, on two stoichiometric slabs that meet at one interface, in vacuum. A metal's slab is about 12 Å thick, and another's about 18 to 22 Å, or less in the densest crystals. The learned potential PET-MAD, with D3, thins the strained film, relaxes each slab's far face, and searches the placings of a few stored endings. It moves a magnetic metal, and some other magnets, only as a whole, and those thin as a usual metal does. For up to three pairs of endings, DFT then relaxes up to 6 Å on each side of the interface, with the rest of the film rigid, and the same atoms of each slab alone. The values are those of the pair with the highest work of separation less the cost of its two cuts, which is the potential's less what the bare slabs gain in DFT. Band edges are the unstrained bulk crystals' in HSE06, plus spin–orbit shifts from r²SCAN in VASP where an element is as heavy as Cu (in a magnet, only with Se, Br, Te or I). They are lined up by the atoms' potentials in each slab's middle, and followed to the interface along any field there. Where a metal's carriers enter r²SCAN's own bands, they are read just behind the relaxed atoms. The crystals were relaxed once beforehand in VASP's r²SCAN+rVV10, and PET-MAD ranked their faces.", "check_against_measurements": {"summary": "The barriers were compared with published measurements on 249 pairs, whatever face was measured and with a pair's two barriers related by its measured gap, and were 0.45 eV off for electrons and 0.53 for holes (root mean square), with the largest misses on wide gaps. Their differences between two substrates under one metal beat predicting none, though for electrons only narrowly without the gaps of over 5 eV, but those between two metals on one substrate didn't: they were 0.44 eV off against 0.38, though 70% of those measured at 0.2 eV or more had the right sign. The works were compared with those of 62 pairs, mostly from liquid drops on ceramics or glass and then raised by 28% (the median by which the solid metals' calculated surface energies exceed their liquids' measured surface tensions), and were 0.76 J/m² too high on average, most of all on nitrides, SiC and diamond, and their differences were worse than predicting none (1.04 against 0.54 J/m²). The dipole is unchecked. Where two metals' barriers were calculated to differ by 0.65 eV or more, the measured difference was typically a third of that, so a ranking of metals is the calculation's, and may not hold in real contacts. The 25 electron barriers that were calculated at 0.6 eV or less, with 1.5 eV or more for holes, were 0.5 eV too low on average. About a fifth of the library was added after this comparison: most of its magnets, ordered alloys and semimetals, every crystal of over 24 atoms, and those with Pr, Nd or a noble gas. Eleven electron barriers with those metals, seven of them Cr's, were then 0.77 eV off, or 0.43 without Cr on BN, which was 2.2 eV too low. Three more were stopped unfinished.", "properties": {"electron barrier": {"bar": "missed, with an error in a change of substrate of 0.63 eV, against a bar of 0.40 and 1.31 for predicting no change", "least_change_taken_as_resolved": "0.65 eV"}, "hole barrier": {"bar": "missed, with an error in a change of substrate of 0.80 eV, against a bar of 0.40 and 1.71 for predicting no change", "least_change_taken_as_resolved": "0.8 eV"}}, "failed": {"a barrier's change between two metals on one substrate": "an error of 0.44 eV, against a bar of 0.40 and 0.38 for predicting no change", "work of separation": "an error in a change of 1.04 J/m², against a bar of 0.45 and 0.54 for predicting no change"}}, "known_limit": "Against measurements of liquid metals on crystals with a gap, this method's works of separation did worse than predicting no change. They are those of ideal, clean faces, and can be many times the measured ones, above all on diamond, SiC and nitrides. Our DFT code often warns that a k-mesh, which is shifted off Γ, lacks the crystal's symmetry. For 107 bulk crystals with that warning, the HSE06 gaps were within 0.1 eV of VASP's. Its effect on the slabs is untested.", "no_result": "The electrons did not reach self-consistency.", "run_times": ["structure search with the learned potential PET-MAD and D3 (192 atoms): 560 s on 16 vCPUs (AMD EPYC).", "r²SCAN+rVV10 potentials and edges of a bulk crystal in our DFT code (10 atoms): 8 s on 16 vCPUs (AMD EPYC).", "HSE06 band edges of a bulk crystal in our DFT code (10 atoms): 16 s on 16 vCPUs (AMD EPYC).", "a step, with no result: 5,900 s on 60 vCPUs (AMD EPYC).", "r²SCAN+rVV10 relaxation of a slab in our DFT code, 2 runs (72 to 120 atoms): 410 to 440 s each on 16 vCPUs (AMD EPYC, Intel Xeon).", "r²SCAN+rVV10 single point of a slab in our DFT code (120 atoms): 193 s on 60 vCPUs (AMD EPYC).", "r²SCAN+rVV10 single point of a slab in our DFT code (72 atoms): 84 s on 16 vCPUs (AMD EPYC).", "r²SCAN+rVV10 relaxation of a slab in our DFT code, with no result as it passed its time limit: 36,004 s on 16 vCPUs (Intel Xeon)."]}